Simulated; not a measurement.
{"series": "Solutes and the host's own atoms diffusing along the (21-31) twin boundary of Ru (hcp)", "what_changes": "the moving element", "about": "These values are gathered from the members' own records, and the series may have further members that aren't given here. A pair of members is compared in the methods that have both. The methods disagree on it if two put it in opposite orders, each by more than any stated margin, and it's otherwise too close to tell if one is within that margin. Signs are counted likewise. A percentage is null where the mean size is within the margin. Agreement between methods doesn't show that they're right.", "quantities": [{"quantity": "activation energy in the easiest direction, in eV", "methods_and_checks": [{"for": ["H", "B", "C", "N", "O", "F", "Mg", "Al", "Si", "P", "S", "Cl", "Ti", "Ni", "Cu", "Zn", "Zr", "Mo", "Ru's own atoms", "Ag", "Sn", "Ta", "W"], "about": "r²SCAN forms and saddles in the DFT code, from a learned potential's search, with the other methods as single points on those structures, scaled to their own lattices. They're at 0 K, with one defect in a small periodic cell. Each activation energy counts from the lowest state in its own cell, so a boundary that binds the mover can have a higher one than the crystal and still carry more. H, B, C, N and O were made to travel only as interstitials. This sort missed its lab check, of activation energies in metals. Differences between guests in one metal were off by 0.41 eV, or 148% of their measured size. Differences between metals' self-diffusion were off by 0.50 eV, or 54% of their measured size. Most guests' measurements are of the triple product, which includes segregation, and were compared with the route's top over the guest in the perfect crystal. The median of three of our higher-energy boundaries stood for a polycrystal. Each was taken in its easiest direction, though a real polycrystal needs the harder ones too."}, {"for": ["Mn", "Co"], "about": "r²SCAN forms and saddles in the DFT code, from a learned potential's search, with the other methods as single points on those structures, scaled to their own lattices. They're at 0 K, with one defect in a small periodic cell. Each activation energy counts from the lowest state in its own cell, so a boundary that binds the mover can have a higher one than the crystal and still carry more. H, B, C, N and O were made to travel only as interstitials. This sort missed its lab check, of activation energies in metals. Differences between guests in one metal were off by 0.41 eV, or 148% of their measured size. Differences between metals' self-diffusion were off by 0.50 eV, or 54% of their measured size. Most guests' measurements are of the triple product, which includes segregation, and were compared with the route's top over the guest in the perfect crystal. The median of three of our higher-energy boundaries stood for a polycrystal. Each was taken in its easiest direction, though a real polycrystal needs the harder ones too."}], "members": [{"member": "H", "r²SCAN": 0.2, "PBEsol": 0.13, "RPBE": 0.16}, {"member": "B", "r²SCAN": 1.0, "PBEsol": 1.13, "RPBE": 0.96}, {"member": "C", "r²SCAN": 0.42, "PBEsol": 0.53, "RPBE": 0.38}, {"member": "N", "PBEsol": 0.5, "RPBE": 0.55}, {"member": "O", "r²SCAN": 0.6, "PBEsol": 0.58}, {"member": "F", "RPBE": 0.71}, {"member": "Mg", "note": "For Mg as an interstitial, or on a site beside an interstitial Ru atom, at the boundary: in this narrow cell it can travel through its periodic image, by a closed row of displaced atoms or by leaving a part of itself behind, which is no lone defect's route. Such forms, and the hops whose proposed paths do so, were set aside. ", "r²SCAN": 3.11, "PBEsol": 3.22, "RPBE": 2.91}, {"member": "Al", "r²SCAN": 2.56, "PBEsol": 2.69, "RPBE": 2.4}, {"member": "Si", "r²SCAN": 2.1, "PBEsol": 2.21, "RPBE": 1.94}, {"member": "P", "r²SCAN": 1.45, "PBEsol": 1.59, "RPBE": 1.38}, {"member": "S", "r²SCAN": 1.14, "PBEsol": 1.28, "RPBE": 1.08}, {"member": "Cl", "r²SCAN": 1.68, "PBEsol": 1.48, "RPBE": 1.57}, {"member": "Ti", "note": "For Ti as an interstitial, or on a site beside an interstitial Ru atom, at the boundary: its highest hop along [-12-1-3] moves 5 atoms at once, by 7.0 Å in all, in a cell only 8.9 Å wide, so its barrier may depend on that width.", "r²SCAN": 2.73, "PBEsol": 2.8, "RPBE": 2.6}, {"member": "Mn", "r²SCAN": 2.39, "PBEsol": 2.28, "RPBE": 2.08}, {"member": "Co", "r²SCAN": 2.28, "PBEsol": 2.5, "RPBE": 2.18}, {"member": "Ni", "r²SCAN": 2.32, "PBEsol": 2.49, "RPBE": 2.19}, {"member": "Cu", "r²SCAN": 2.44, "PBEsol": 2.59, "RPBE": 2.31}, {"member": "Zn", "r²SCAN": 2.51, "PBEsol": 2.63, "RPBE": 2.41}, {"member": "Zr", "r²SCAN": 3.22, "PBEsol": 3.38, "RPBE": 3.02}, {"member": "Mo", "r²SCAN": 3.06, "PBEsol": 3.13, "RPBE": 2.79}, {"member": "Ru's own atoms", "r²SCAN": 2.37, "PBEsol": 2.37, "RPBE": 2.14}, {"member": "Ag", "r²SCAN": 3.26, "PBEsol": 3.3, "RPBE": 3.05}, {"member": "Sn", "r²SCAN": 3.25, "PBEsol": 3.47, "RPBE": 3.06}, {"member": "Ta", "r²SCAN": 3.3, "PBEsol": 3.51, "RPBE": 3.12}, {"member": "W", "r²SCAN": 3.14, "PBEsol": 3.25, "RPBE": 2.88}]}, {"quantity": "segregation energy of the lowest state, in eV (negative where it's bound)", "methods_and_checks": [{"for": ["H", "B", "C", "N", "O", "F", "Mg", "Al", "Si", "P", "S", "Cl", "Ti", "Ni", "Cu", "Zn", "Zr", "Mo", "Ag", "Sn", "Ta", "W"], "about": "r²SCAN forms and saddles in the DFT code, from a learned potential's search, with the other methods as single points on those structures, scaled to their own lattices. They're at 0 K, with one defect in a small periodic cell. Each activation energy counts from the lowest state in its own cell, so a boundary that binds the mover can have a higher one than the crystal and still carry more. H, B, C, N and O were made to travel only as interstitials. This sort missed its lab check, of activation energies in metals. Differences between guests in one metal were off by 0.41 eV, or 148% of their measured size. Differences between metals' self-diffusion were off by 0.50 eV, or 54% of their measured size. Most guests' measurements are of the triple product, which includes segregation, and were compared with the route's top over the guest in the perfect crystal. The median of three of our higher-energy boundaries stood for a polycrystal. Each was taken in its easiest direction, though a real polycrystal needs the harder ones too."}, {"for": ["Mn", "Co"], "about": "r²SCAN forms and saddles in the DFT code, from a learned potential's search, with the other methods as single points on those structures, scaled to their own lattices. They're at 0 K, with one defect in a small periodic cell. Each activation energy counts from the lowest state in its own cell, so a boundary that binds the mover can have a higher one than the crystal and still carry more. H, B, C, N and O were made to travel only as interstitials. This sort missed its lab check, of activation energies in metals. Differences between guests in one metal were off by 0.41 eV, or 148% of their measured size. Differences between metals' self-diffusion were off by 0.50 eV, or 54% of their measured size. Most guests' measurements are of the triple product, which includes segregation, and were compared with the route's top over the guest in the perfect crystal. The median of three of our higher-energy boundaries stood for a polycrystal. Each was taken in its easiest direction, though a real polycrystal needs the harder ones too."}], "members": [{"member": "H", "r²SCAN": -0.42, "PBEsol": -0.42, "RPBE": -0.37}, {"member": "B", "r²SCAN": -2.27, "PBEsol": -2.46, "RPBE": -2.09}, {"member": "C", "r²SCAN": -1.44, "PBEsol": -1.57, "RPBE": -1.26}, {"member": "N", "r²SCAN": -1.7, "PBEsol": -1.74, "RPBE": -1.58}, {"member": "O", "r²SCAN": -2.06, "PBEsol": -2.21, "RPBE": -1.95}, {"member": "F", "r²SCAN": -2.18, "PBEsol": -2.24, "RPBE": -2.03}, {"member": "Mg", "note": "For Mg as an interstitial, or on a site beside an interstitial Ru atom, at the boundary: in this narrow cell it can travel through its periodic image, by a closed row of displaced atoms or by leaving a part of itself behind, which is no lone defect's route. Such forms, and the hops whose proposed paths do so, were set aside. "}, {"member": "Al"}, {"member": "Si", "r²SCAN": -1.13, "PBEsol": -1.16, "RPBE": -1.08}, {"member": "P", "r²SCAN": -2.0, "PBEsol": -2.02, "RPBE": -1.95}, {"member": "S", "r²SCAN": -2.42, "PBEsol": -2.56, "RPBE": -2.28}, {"member": "Cl", "r²SCAN": -2.43, "PBEsol": -2.29, "RPBE": -2.21}, {"member": "Ti", "note": "For Ti as an interstitial, or on a site beside an interstitial Ru atom, at the boundary: its highest hop along [-12-1-3] moves 5 atoms at once, by 7.0 Å in all, in a cell only 8.9 Å wide, so its barrier may depend on that width.", "r²SCAN": -0.5, "PBEsol": -0.53, "RPBE": -0.48}, {"member": "Mn", "r²SCAN": -0.38, "PBEsol": -0.39, "RPBE": -0.32}, {"member": "Co", "r²SCAN": -0.5, "PBEsol": -0.5, "RPBE": -0.42}, {"member": "Ni", "r²SCAN": -0.58, "PBEsol": -0.61, "RPBE": -0.52}, {"member": "Cu"}, {"member": "Zn"}, {"member": "Zr", "r²SCAN": -1.29, "PBEsol": -1.34, "RPBE": -1.2}, {"member": "Mo", "r²SCAN": -0.32, "PBEsol": -0.33, "RPBE": -0.27}, {"member": "Ag"}, {"member": "Sn", "r²SCAN": -1.15, "PBEsol": -1.24, "RPBE": -1.13}, {"member": "Ta", "r²SCAN": -0.58, "RPBE": -0.54}, {"member": "W", "r²SCAN": -0.24, "PBEsol": -0.27, "RPBE": -0.2}]}, {"quantity": "activation energy in the easiest direction less the perfect crystal's, in eV", "methods_and_checks": [{"for": ["H", "B", "C", "N", "O", "F", "Mg", "Al", "Si", "P", "S", "Cl", "Ti", "Ni", "Cu", "Zn", "Zr", "Mo", "Ru's own atoms", "Ag", "Sn", "Ta", "W"], "about": "r²SCAN forms and saddles in the DFT code, from a learned potential's search, with the other methods as single points on those structures, scaled to their own lattices. They're at 0 K, with one defect in a small periodic cell. Each activation energy counts from the lowest state in its own cell, so a boundary that binds the mover can have a higher one than the crystal and still carry more. H, B, C, N and O were made to travel only as interstitials. This sort missed its lab check, of activation energies in metals. Differences between guests in one metal were off by 0.41 eV, or 148% of their measured size. Differences between metals' self-diffusion were off by 0.50 eV, or 54% of their measured size. Most guests' measurements are of the triple product, which includes segregation, and were compared with the route's top over the guest in the perfect crystal. The median of three of our higher-energy boundaries stood for a polycrystal. Each was taken in its easiest direction, though a real polycrystal needs the harder ones too."}, {"for": ["Mn", "Co"], "about": "r²SCAN forms and saddles in the DFT code, from a learned potential's search, with the other methods as single points on those structures, scaled to their own lattices. They're at 0 K, with one defect in a small periodic cell. Each activation energy counts from the lowest state in its own cell, so a boundary that binds the mover can have a higher one than the crystal and still carry more. H, B, C, N and O were made to travel only as interstitials. This sort missed its lab check, of activation energies in metals. Differences between guests in one metal were off by 0.41 eV, or 148% of their measured size. Differences between metals' self-diffusion were off by 0.50 eV, or 54% of their measured size. Most guests' measurements are of the triple product, which includes segregation, and were compared with the route's top over the guest in the perfect crystal. The median of three of our higher-energy boundaries stood for a polycrystal. Each was taken in its easiest direction, though a real polycrystal needs the harder ones too."}], "members": [{"member": "H", "r²SCAN": -0.32, "PBEsol": -0.45, "RPBE": -0.34}, {"member": "B", "r²SCAN": -0.76, "RPBE": -0.71}, {"member": "C", "r²SCAN": -1.04, "PBEsol": -1.05, "RPBE": -1.01}, {"member": "N", "r²SCAN": -0.44, "PBEsol": -0.57, "RPBE": -0.33}, {"member": "O", "r²SCAN": -0.53, "PBEsol": -0.46, "RPBE": -0.43}, {"member": "F", "r²SCAN": -1.24, "PBEsol": -1.27, "RPBE": -1.24}, {"member": "Mg", "note": "For Mg as an interstitial, or on a site beside an interstitial Ru atom, at the boundary: in this narrow cell it can travel through its periodic image, by a closed row of displaced atoms or by leaving a part of itself behind, which is no lone defect's route. Such forms, and the hops whose proposed paths do so, were set aside. ", "r²SCAN": -1.79, "PBEsol": -1.94, "RPBE": -1.63}, {"member": "Al", "r²SCAN": -2.19, "PBEsol": -2.35, "RPBE": -2.03}, {"member": "Si", "r²SCAN": -2.22, "PBEsol": -2.41, "RPBE": -2.08}, {"member": "P", "r²SCAN": -2.17, "PBEsol": -2.38, "RPBE": -1.97}, {"member": "S", "r²SCAN": -1.85, "PBEsol": -1.95, "RPBE": -1.68}, {"member": "Cl", "r²SCAN": -2.33, "PBEsol": -2.59, "RPBE": -2.25}, {"member": "Ti", "note": "For Ti as an interstitial, or on a site beside an interstitial Ru atom, at the boundary: its highest hop along [-12-1-3] moves 5 atoms at once, by 7.0 Å in all, in a cell only 8.9 Å wide, so its barrier may depend on that width.", "r²SCAN": -2.33, "PBEsol": -2.52, "RPBE": -2.13}, {"member": "Mn", "r²SCAN": -2.59, "PBEsol": -2.99, "RPBE": -2.56}, {"member": "Co", "r²SCAN": -2.52, "PBEsol": -2.69, "RPBE": -2.4}, {"member": "Ni", "r²SCAN": -2.5, "PBEsol": -2.62, "RPBE": -2.32}, {"member": "Cu", "r²SCAN": -2.3, "PBEsol": -2.43, "RPBE": -2.12}, {"member": "Zn", "r²SCAN": -2.21, "PBEsol": -2.35, "RPBE": -1.99}, {"member": "Zr", "r²SCAN": -1.53, "PBEsol": -1.65, "RPBE": -1.4}, {"member": "Mo", "r²SCAN": -2.2, "PBEsol": -2.42, "RPBE": -2.11}, {"member": "Ru's own atoms", "r²SCAN": -2.9, "PBEsol": -3.2, "RPBE": -2.76}, {"member": "Ag", "r²SCAN": -1.53, "PBEsol": -1.81, "RPBE": -1.4}, {"member": "Sn", "r²SCAN": -1.53, "PBEsol": -1.59, "RPBE": -1.39}, {"member": "Ta", "r²SCAN": -1.8, "PBEsol": -1.85, "RPBE": -1.63}, {"member": "W", "r²SCAN": -2.13, "PBEsol": -2.31, "RPBE": -2.02}]}, {"quantity": "activation energy of that mover's dilute flux in the easiest direction less the perfect crystal's, in eV (with the segregation energy counted)", "methods_and_checks": [{"for": ["H", "B", "C", "N", "O", "F", "Mg", "Al", "Si", "P", "S", "Cl", "Ti", "Ni", "Cu", "Zn", "Zr", "Mo", "Ag", "Sn", "Ta", "W"], "about": "r²SCAN forms and saddles in the DFT code, from a learned potential's search, with the other methods as single points on those structures, scaled to their own lattices. They're at 0 K, with one defect in a small periodic cell. Each activation energy counts from the lowest state in its own cell, so a boundary that binds the mover can have a higher one than the crystal and still carry more. H, B, C, N and O were made to travel only as interstitials. This sort missed its lab check, of activation energies in metals. Differences between guests in one metal were off by 0.41 eV, or 148% of their measured size. Differences between metals' self-diffusion were off by 0.50 eV, or 54% of their measured size. Most guests' measurements are of the triple product, which includes segregation, and were compared with the route's top over the guest in the perfect crystal. The median of three of our higher-energy boundaries stood for a polycrystal. Each was taken in its easiest direction, though a real polycrystal needs the harder ones too."}, {"for": ["Mn", "Co"], "about": "r²SCAN forms and saddles in the DFT code, from a learned potential's search, with the other methods as single points on those structures, scaled to their own lattices. They're at 0 K, with one defect in a small periodic cell. Each activation energy counts from the lowest state in its own cell, so a boundary that binds the mover can have a higher one than the crystal and still carry more. H, B, C, N and O were made to travel only as interstitials. This sort missed its lab check, of activation energies in metals. Differences between guests in one metal were off by 0.41 eV, or 148% of their measured size. Differences between metals' self-diffusion were off by 0.50 eV, or 54% of their measured size. Most guests' measurements are of the triple product, which includes segregation, and were compared with the route's top over the guest in the perfect crystal. The median of three of our higher-energy boundaries stood for a polycrystal. Each was taken in its easiest direction, though a real polycrystal needs the harder ones too."}], "members": [{"member": "H", "PBEsol": -0.87, "RPBE": -0.71}, {"member": "B", "r²SCAN": -3.03, "PBEsol": -3.14, "RPBE": -2.8}, {"member": "C", "r²SCAN": -2.48, "PBEsol": -2.61, "RPBE": -2.27}, {"member": "N", "r²SCAN": -2.14, "PBEsol": -2.31, "RPBE": -1.91}, {"member": "O", "r²SCAN": -2.6, "PBEsol": -2.66, "RPBE": -2.37}, {"member": "F", "r²SCAN": -3.41, "PBEsol": -3.51, "RPBE": -3.27}, {"member": "Mg", "note": "For Mg as an interstitial, or on a site beside an interstitial Ru atom, at the boundary: in this narrow cell it can travel through its periodic image, by a closed row of displaced atoms or by leaving a part of itself behind, which is no lone defect's route. Such forms, and the hops whose proposed paths do so, were set aside. ", "r²SCAN": -2.64, "PBEsol": -2.82, "RPBE": -2.45}, {"member": "Al", "r²SCAN": -2.78, "PBEsol": -3.0, "RPBE": -2.59}, {"member": "Si", "r²SCAN": -3.35, "PBEsol": -3.57, "RPBE": -3.16}, {"member": "P", "r²SCAN": -4.17, "PBEsol": -4.39, "RPBE": -3.92}, {"member": "S", "r²SCAN": -4.27, "PBEsol": -4.51, "RPBE": -3.96}, {"member": "Cl", "r²SCAN": -4.76, "PBEsol": -4.89, "RPBE": -4.46}, {"member": "Ti", "note": "For Ti as an interstitial, or on a site beside an interstitial Ru atom, at the boundary: its highest hop along [-12-1-3] moves 5 atoms at once, by 7.0 Å in all, in a cell only 8.9 Å wide, so its barrier may depend on that width.", "r²SCAN": -2.82, "PBEsol": -3.05, "RPBE": -2.61}, {"member": "Mn", "r²SCAN": -2.97, "PBEsol": -3.38, "RPBE": -2.88}, {"member": "Co", "r²SCAN": -3.02, "PBEsol": -3.19, "RPBE": -2.83}, {"member": "Ni", "r²SCAN": -3.08, "PBEsol": -3.23, "RPBE": -2.84}, {"member": "Cu", "r²SCAN": -3.0, "PBEsol": -3.17, "RPBE": -2.76}, {"member": "Zn", "r²SCAN": -2.83, "PBEsol": -3.03, "RPBE": -2.61}, {"member": "Zr", "r²SCAN": -2.82, "PBEsol": -2.98, "RPBE": -2.61}, {"member": "Mo", "r²SCAN": -2.53, "PBEsol": -2.75, "RPBE": -2.38}, {"member": "Ag", "r²SCAN": -2.47, "PBEsol": -2.7, "RPBE": -2.3}, {"member": "Sn", "r²SCAN": -2.68, "PBEsol": -2.83, "RPBE": -2.52}, {"member": "Ta", "r²SCAN": -2.38, "PBEsol": -2.49, "RPBE": -2.17}, {"member": "W", "r²SCAN": -2.37, "PBEsol": -2.58, "RPBE": -2.23}]}]}